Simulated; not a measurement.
{"property": "local vibrational modes of a defect", "host": "wurtzite ZnO", "formula": "ZnO", "defect": "F on a site of O paired with N on a site of O", "symbol": "F_O–N_O", "charge": "0", "space_group_of_the_host": "P6_3mc", "series": ["Local modes of N on a site of O paired with another defect, in wurtzite ZnO", "Local modes of F_O–N_O in wurtzite ZnO, by charge", "Local modes of F_O–N_O(0) across hosts"], "method": "Every value is calculated by DFT, and not measured, in the plane-wave PAW program VASP 6.6.1, and is in the meta-GGA r²SCAN unless it's under another method's name. The cell has 140 sites, on the lattice of r²SCAN in our DFT code, with one mean-value k-point, a cutoff of 500 eV and the PAW files F_GW_new, N_GW_new, O_GW_new and Zn_GW. Each run began with a rough one in PBEsol. The form and spin that it starts from were the lowest at this charge in HSE06, in a search of many sites, shapes and spins in our DFT code, on an earlier build, in which this charge is stable for some Fermi levels. That leaves out states whose carrier spreads into the host's bands. Such a search misses a lower form in about 4% of cases. r²SCAN relaxed that start, and moved each light atom (N#2 and F#1) by ±0.02 Å along three axes. The other force constants began as the perfect supercell's in r²SCAN, with guessed springs for new bonds. Those that a local mode needs were then calculated, by further moves along it, until at least 95% of it lay along calculated moves. That analysis is by our own code. To compare methods, r²SCAN, the screened hybrid HSE06 and the GGAs PBEsol and RPBE were each set to relax the defect in a cell of 72 sites with one k-point, and to move it there along the highest of those modes, up to three (only the highest of a degenerate set), allowing for a small change in their shape. All keep that one lattice. Each method's own would change its values. There is no dispersion term, spin–orbit coupling, temperature or zero-point expansion of the lattice.", "lab_check": "For modes of heavier atoms, r²SCAN passed a check against 45 measured lines in semiconductors, with none in an oxide. It found no mode for one. Its harmonic values of the rest were 2.0% off on average and 9% at worst, and its changes between defects in one host were 8% off, with the right sign in 269 of the 270 that were over 3%. HSE06 was about 2% off, and PBEsol and RPBE 3 to 4% too low. Over both H and heavier atoms, 45 isotope shifts were 4.6% off. Most of the measured lines were read in abstracts, reviews and tables, and no mode in a gap of the host's bands was among them.", "known_error": "Most defects' modes in such crystals differ by under 3% between this cell and a smaller one. But among those for which the smaller was given up, as here, they differed by up to 15%, and no cell larger than this one was tried. Harder PAW files at 950 eV changed 115 defects' modes by 0.5% on average and 7% at most. Moving every atom changed three defects' by at most 0.2%. A mode near a band's edge can count as local in one cell and not in another, and one can be missed if it's weakly localised, above all in a gap, or if it lies mostly on a displaced neighbour. Under 1,000 cm⁻¹ HSE06's values, which come from its forces, are now and then rough. ", "definitions": "A local mode here lies outside the perfect crystal's phonon bands (over 1% above their top, or in a gap and 2.5% clear of them), and has at least 30% of its kinetic energy on the light atoms and their neighbours. The defect's other atoms may have modes of their own, which are given apart, and only where they were calculated and lie over 2% above the bands. The point group is that of the atoms within about 3 Å of the defect, to 0.05 Å. Modes that it makes degenerate are given as one, at their mean, since the cell's shape and its k-points can split them, and can lower the point group too. Wavenumbers are harmonic unless they're called anharmonic, and are for each element's commonest isotope. Whether a mode shows in infrared absorption or Raman scattering isn't calculated. A light atom's force constants and own wavenumbers are with every other atom held, along its three principal axes, and aren't lines of a spectrum. Its quartiles are those of the wavenumbers among which its kinetic energy along that axis is shared once all atoms move. Inside the host's bands these are rough, since they rest mostly on the perfect crystal's force constants, and are no sharp lines. A small v is a vacancy.", "notes": ["A smaller cell, of 72 sites, was tried first and given up. A light atom's bond came out 1.5% off the search's.", "HSE06 has no value for a mode that may mix strongly with others in that method, or that it found unstable.", "PBEsol has no value for a mode that may mix strongly with others in that method, or that it found unstable."], "structure_in_r²SCAN": {"shape": "One F lies on a 4-fold site of O, with 4 Zn at 2.11 to 2.31 Å. One N lies on a 4-fold site of O, with 4 Zn at 1.87 to 1.94 Å. Those two atoms are 3.28 Å apart.", "point_group": "Cs", "atoms_Å": {"F#1": "0.000 0.000 0.000", "N#2": "1.668 -0.965 -2.648", "Zn#3": "0.072 -0.043 -2.306", "Zn#4": "1.648 -2.791 -2.093", "Zn#5": "3.240 -0.037 -2.093", "Zn#6": "1.675 -0.963 -4.587", "Zn#7": "0.026 2.032 0.582", "Zn#8": "-1.745 -1.043 0.581", "Zn#9": "1.813 -1.047 0.506"}, "largest_force_left_eV/Å": 0.009}, "electrons_in_r²SCAN": {"net_spin_μB": 0, "least_gap_within_one_spin_at_the_k_point_eV": 1.59, "energies_of_other_net_spins_above_it_unrelaxed_with_72_sites_and_one_k_point_eV": {"2 μB": 1.95}}, "top_of_the_host's_phonon_bands_in_r²SCAN": "584 cm⁻¹, from the force constants of a perfect cell of 140 sites. Those lack the long-range field of the longest longitudinal optical waves, which may lie higher, or in a gap. Without that field a gap among the optical bands can also close, and a mode in it then isn't listed.", "local_modes": [{"r²SCAN_wavenumber_cm⁻¹": 690, "degeneracy": 1, "lies": "18% above the host's phonon bands", "motion": "It mainly stretches Zn#3–N#2.", "shares_of_its_kinetic_energy": {"N#2": 0.87, "Zn#3": 0.07}, "moves_for_a_longest_of_1": {"N#2": "0.86 -0.50 0.13", "Zn#3": "-0.11 0.06 0.02", "Zn#4": "0.00 0.05 -0.02", "Zn#5": "-0.04 -0.03 -0.02"}, "changes_of_bonds_with_those_moves": {"N#2–Zn#3": 1.08, "N#2–Zn#5": -0.56, "N#2–Zn#4": -0.56, "N#2–Zn#6": 0.14}, "direction_of_N#2's_move": "83° from the c axis", "isotopes_in_r²SCAN": [{"change": "¹⁵N in place of ¹⁴N at N#2", "wavenumber_cm⁻¹": 670, "shift_cm⁻¹": -20.1}], "by_method_with_72_sites_and_one_k_point_cm⁻¹": {"r²SCAN": 688, "HSE06": 702, "PBEsol": 671, "RPBE": 681}, "methods'_range_as_%_of_their_mean": 4.6}, {"r²SCAN_wavenumber_cm⁻¹": 651, "degeneracy": 1, "lies": "12% above the host's phonon bands", "shares_of_its_kinetic_energy": {"N#2": 0.84, "Zn#4": 0.04, "Zn#5": 0.04}, "moves_for_a_longest_of_1": {"N#2": "0.50 0.86 -0.01", "Zn#4": "0.00 -0.10 0.03", "Zn#5": "-0.08 -0.05 -0.03"}, "changes_of_bonds_with_those_moves": {"N#2–Zn#5": -0.93, "N#2–Zn#4": 0.94}, "direction_of_N#2's_move": "89° from the c axis", "isotopes_in_r²SCAN": [{"change": "¹⁵N in place of ¹⁴N at N#2", "wavenumber_cm⁻¹": 633, "shift_cm⁻¹": -18.4}], "by_method_with_72_sites_and_one_k_point_cm⁻¹": {"r²SCAN": 653, "HSE06": 664, "PBEsol": 637, "RPBE": 652}, "methods'_range_as_%_of_their_mean": 4.1}, {"r²SCAN_wavenumber_cm⁻¹": 282, "degeneracy": 1, "lies": "in the gap between the host's phonon bands, from 269 to 379 cm⁻¹", "shares_of_its_kinetic_energy": {"F#1": 0.81, "Zn#7": 0.05, "Zn#8": 0.04}, "moves_for_a_longest_of_1": {"F#1": "-0.41 -0.91 -0.04", "Zn#7": "0.02 0.12 0.03", "Zn#8": "0.07 0.09 -0.03", "Zn#9": "0.03 0.06 0.00"}, "changes_of_bonds_with_those_moves": {"F#1–Zn#7": 1.02, "F#1–Zn#8": -0.89}, "direction_of_F#1's_move": "88° from the c axis", "by_method_with_72_sites_and_one_k_point_cm⁻¹": {"r²SCAN": 274, "RPBE": 284}, "methods'_range_as_%_of_their_mean": 3.7}, {"r²SCAN_wavenumber_cm⁻¹": 279, "degeneracy": 1, "lies": "in the gap between the host's phonon bands, from 269 to 379 cm⁻¹", "motion": "It's mostly a motion of other atoms, with under a tenth of its kinetic energy on N#2 and F#1.", "shares_of_its_kinetic_energy": {"Zn#3": 0.21, "Zn#4": 0.2, "Zn#5": 0.2, "Zn#6": 0.13, "F#1": 0.05}, "moves_for_a_longest_of_1": {"F#1": "0.86 0.10 -0.19", "N#2": "-0.14 0.07 0.07", "Zn#3": "-0.86 0.50 0.09", "Zn#4": "0.01 -0.96 0.23", "Zn#5": "0.82 0.47 0.24", "Zn#6": "0.04 -0.05 -0.79", "Zn#7": "-0.13 -0.01 -0.04", "Zn#8": "-0.13 0.04 0.02", "Zn#9": "-0.01 -0.01 0.10"}, "changes_of_bonds_with_those_moves": {"N#2–Zn#3": 0.83, "N#2–Zn#5": 1.03, "N#2–Zn#4": 1.03, "N#2–Zn#6": 0.86, "F#1–Zn#8": 0.91, "F#1–Zn#9": -0.61, "F#1–Zn#3": -0.35}}], "light_atoms_in_r²SCAN": [{"atom": "N#2", "neighbours_Å": {"Zn#3": 1.875, "Zn#5": 1.908, "Zn#4": 1.908, "Zn#6": 1.939}, "principal_axes": [{"axis": "-0.86 0.50 -0.14", "force_constant_eV/Å²": 21.8, "own_wavenumber_cm⁻¹": 650, "quartiles_cm⁻¹": [690, 690, 690]}, {"axis": "0.50 0.86 -0.01", "force_constant_eV/Å²": 19.2, "own_wavenumber_cm⁻¹": 611, "quartiles_cm⁻¹": [650, 650, 650]}, {"axis": "-0.12 0.08 0.99", "force_constant_eV/Å²": 14.5, "own_wavenumber_cm⁻¹": 531, "quartiles_cm⁻¹": [530, 580, 590]}]}, {"atom": "F#1", "neighbours_Å": {"Zn#7": 2.114, "Zn#8": 2.115, "Zn#9": 2.154, "Zn#3": 2.308}, "principal_axes": [{"axis": "0.43 0.90 0.03", "force_constant_eV/Å²": 5.59, "own_wavenumber_cm⁻¹": 283, "quartiles_cm⁻¹": [280, 280, 280]}, {"axis": "-0.87 0.41 0.27", "force_constant_eV/Å²": 4.96, "own_wavenumber_cm⁻¹": 266, "quartiles_cm⁻¹": [260, 270, 270]}, {"axis": "-0.23 0.15 -0.96", "force_constant_eV/Å²": 3.12, "own_wavenumber_cm⁻¹": 211, "quartiles_cm⁻¹": [200, 210, 220]}]}], "bonds_by_method_with_72_sites_and_one_k_point_Å": {"mean from N#2 to Zn#3, Zn#5, Zn#4 and Zn#6": {"r²SCAN": 1.907, "HSE06": 1.906, "PBEsol": 1.903, "RPBE": 1.906}, "mean from F#1 to Zn#7, Zn#8 and Zn#9": {"r²SCAN": 2.131, "HSE06": 2.129, "PBEsol": 2.139, "RPBE": 2.135}}, "host_crystal": {"primitive_cell_Å": ["3.2354 0.0000 0.0000", "-1.6177 2.8020 0.0000", "0.0000 0.0000 5.2115"], "supercell_matrices": {"140 sites": [[2, 4, -1], [1, -3, -1], [-4, -3, -1]], "72 sites": [[-1, -3, -1], [1, 3, -1], [3, 0, -1]]}}, "run_times": ["r²SCAN relaxation, force constants and local modes, in VASP, in the small cell (72 atoms): 6,948 s on 16 vCPUs (AMD EPYC).", "r²SCAN relaxation, force constants and local modes, in VASP, in the main cell (140 atoms): 16,776 s on 32 vCPUs (AMD EPYC).", "r²SCAN relaxation and displacements, in VASP, in the small cell (72 atoms): 1,331 s on 16 vCPUs (AMD EPYC).", "HSE06 relaxation and displacements, in VASP, in the small cell (72 atoms): 3,176 s on 32 vCPUs (AMD EPYC).", "PBEsol relaxation and displacements, in VASP, in the small cell (72 atoms): 586 s on 16 vCPUs (AMD EPYC).", "RPBE relaxation and displacements, in VASP, in the small cell (72 atoms): 692 s on 16 vCPUs (AMD EPYC).", "r²SCAN single point at another spin, in VASP, in the small cell (72 atoms): 443 s on 16 vCPUs (AMD EPYC)."]}